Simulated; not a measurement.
{"series": "Reactions of AlH2Cl in the gas: exchange at Al–Cl", "what_changes": "the other molecule", "about": "These values are gathered from the members' own records, and the series may have further members that aren't given here. A pair of members is compared in the methods that have both. The methods disagree on it if two put it in opposite orders, each by more than any stated margin, and it's otherwise too close to tell if one is within that margin. Signs are counted likewise. A percentage is null where the mean size is within the margin. Agreement between methods doesn't show that they're right.", "quantities": [{"quantity": "the reaction's enthalpy at 298 K, in kJ/mol", "methods_and_checks": ["Single points in def2-TZVPD in PySCF, on ωB97X-D3(BJ) structures (or in a few cases ωB97X-V's) that the learned potential OrbMol-v2 proposed, with harmonic thermal terms. Each is one reaction of free molecules in the gas, which was listed by rule, and the pair may react faster in another way. Against measurements on small molecules, ωB97M-V missed three of our five marks. Its reaction enthalpies are off by 7 kJ/mol on average (8%) in 27 cases with no transition metal, which passed, and by 20 (24%) in 14 with one, which missed. Its 16 rates of abstraction are off threefold on average, which passed. Its 12 other rates are off twentyfold, and their changes between like cases by 106%, which missed. The worst are its only two of transition metals: Ti(NMe2)4 with NH3 is ten million times too slow, for no known reason, and Fe(CO)4 with H2, which changes spin, 20,000 times too fast. Its 20 activation energies are off by 7 kJ/mol (42%), which missed. In that order CCSD(T), which lacks that Ti case, is off by 6%, 16%, elevenfold, eightfold and 21%. Four more cases have no calculated rate. Nearly all the rates are of silanes and germanes, and none is of Mo, W, Ru, Rh or Ir, nor of an exchange between centres, a silylation, an addition to an oxo or a transfer of O."], "members": [{"member": "AlH2Cl + BH3 → AlH3 + BH2Cl", "note": "Its own record has doubts.", "ωB97M-V": 64.2, "PW6B95-D3(BJ)": 61.7, "PBE0-D3(BJ)": 60.2, "r²SCAN-D4": 64.0}, {"member": "AlH2Cl + H2 → AlH3 + HCl", "ωB97M-V": 150.8, "PW6B95-D3(BJ)": 153.4, "PBE0-D3(BJ)": 149.6, "r²SCAN-D4": 159.1}, {"member": "AlH2Cl + SiH4 → AlH3 + SiH3Cl", "ωB97M-V": 76.3, "PW6B95-D3(BJ)": 77.3, "PBE0-D3(BJ)": 76.4, "r²SCAN-D4": 80.1}], "agreement": {"margin": 4.0, "all methods": {"on_each_member's_sign": {"agree": 3, "disagree": 0}, "on_each_pair's_order": {"agree": 3, "disagree": 0}}, "PW6B95-D3(BJ) against ωB97M-V": {"on_each_member's_sign": {"agree": 3, "disagree": 0}, "on_each_pair's_order": {"agree": 3, "disagree": 0}, "mean_difference": 0.367, "mean_absolute_difference_as_percent_of_the_mean_size": 2.1, "mean_absolute_difference_in_changes_between_members_as_percent_of_their_mean_size": 5.9}, "PBE0-D3(BJ) against ωB97M-V": {"on_each_member's_sign": {"agree": 3, "disagree": 0}, "on_each_pair's_order": {"agree": 3, "disagree": 0}, "mean_difference": -1.7, "mean_absolute_difference_as_percent_of_the_mean_size": 1.8, "mean_absolute_difference_in_changes_between_members_as_percent_of_their_mean_size": 4.7}, "r²SCAN-D4 against ωB97M-V": {"on_each_member's_sign": {"agree": 3, "disagree": 0}, "on_each_pair's_order": {"agree": 3, "disagree": 0}, "mean_difference": 3.97, "mean_absolute_difference_as_percent_of_the_mean_size": 4.2, "mean_absolute_difference_in_changes_between_members_as_percent_of_their_mean_size": 9.8}}}]}